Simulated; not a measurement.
{"formula": "Pd5AlSn", "space_group": "P4/mmm", "property": "plasma frequency and Fermi velocity", "method": {"name": "r²SCAN", "program": "The DFT code and BoltzTraP2 26.3.1", "known_error": "In our tests on 28 metals, its plasma frequencies missed the measured ones by 13% in the median and were mostly too high, most of all in the magnets Fe and FeSn, at 1.7 and 2.6 times the measured."}, "notes": ["BoltzTraP2 interpolated the bands from 405 irreducible k-points. The sums over the Fermi surface are at 300 K, without spin–orbit coupling. The plasma frequency is Drude's, unscreened. All electrons are taken to have one mean free path λ, which isn't calculated. Correlations that make electrons heavier are left out."], "structure": {"cell": {"a": 3.984, "c": 7.257}, "sites": [["Pd", "1a", 0, 0, 0], ["Pd", "4i", 0, 0.5, 0.2535], ["Al", "1c", 0.5, 0.5, 0], ["Sn", "1b", 0, 0, 0.5]], "relaxed_in": "r²SCAN", "starting_structure": "a guess, made by putting other elements into a known structure and scaling its cell"}, "values": {"plasma_frequency_eV": 5.14, "rms_fermi_velocity_1e5_m_per_s": 8.01, "resistivity_times_mean_free_path_1e-16_ohm_m2": 15.8, "lowest_plasma_frequency_eV": 4.88, "highest_plasma_frequency_eV": 5.62, "resistivity_times_mean_free_path_along_best_axis_1e-16_ohm_m2": 13.5, "resistivity_times_mean_free_path_along_worst_axis_1e-16_ohm_m2": 17.3}, "ground_state": {"method": "r²SCAN", "program": "dft", "energy_above_hull_meV_per_atom": 85, "magnetic_order": "none"}, "notes_on_the_results": {"notes": ["The plasma frequency is 4.88 eV in the ab plane and 5.62 along c, with a root mean square of 5.14. On their own k-mesh, these sums have 0.26 states per eV and atom at the Fermi level.", "The resistivity times λ is 17.3 × 10⁻¹⁶ Ω m² in the ab plane and 13.5 along c, with a harmonic mean of 15.8."]}, "run_times": {"this_property": ["r²SCAN single point with band energies, 2 runs (7 atoms, 384 k-points): 13 s (bands at 75 k-points) and 15 s (bands at 175 k-points) on 4 vCPUs (AMD EPYC).", "r²SCAN single point with band energies, 3 runs (7 atoms, 384 k-points): from 7 s (bands at 405 k-points) to 14 s (bands at 320 k-points) on 16 vCPUs (AMD EPYC), summing to 33 s.", "BoltzTraP2, band interpolation and Boltzmann transport, 3 runs (7 atoms, 6 bands): from 14 s (75 irreducible k-points) to 18 s (175 irreducible k-points) on 4 vCPUs (AMD EPYC), summing to 49 s.", "Together these used 14 vCPU-minutes."]}}